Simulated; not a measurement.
{"material": "amorphous Ge₃₇Sb₁₇Te₄₆", "family": "chalcogenide glasses", "design": {"Ge": 37, "As": 0, "Sb": 17, "Si": 0, "Ga": 0, "chalcogens": {"Te": 100}}, "nominal_atomic_percent": {"Ge": 37, "Sb": 17, "Te": 46.0}, "method": "One small cell of this glass, which a learned potential quenched from the melt. r²SCAN-D3 in the DFT code relaxed the atoms without spin, in a cell whose volume the potential had set, and HSE06 was run on the result. A gap lies between a cell's highest filled and lowest empty levels at Γ. The gap without tail states leaves about four orbitals per hundred atoms out of each band. The formation energy is from the elements' crystals, with no correction. The quench is many orders of magnitude faster than any real melt's, and the glass has no hydrogen or pores, so a deposited film may be denser or lighter. This composition may crystallise or unmix when it is really melted. In tests r²SCAN-D3 lowered the potential's resting cells by 20 to 75 meV/atom, so the potential's structures are approximate.", "check_against_measurements": "None of these values has been checked against measurements.", "atoms_in_the_cell": {"Ge": 30, "Sb": 14, "Te": 38}, "shows_crystalline_order": false, "formation_energy_ev_per_atom": 0.058, "r2scan_gap_ev": 0.535, "r2scan_gap_without_tail_states_ev": 1.001, "hse06_gap_ev": 0.797, "hse06_gap_without_tail_states_ev": 1.273, "relaxation": {"converged": true, "steps": 19, "energy_change_ev": -2.805, "largest_force_left_ev_per_angstrom": 0.037}, "structure_from_the_learned_potential": {"cubic_cell_side_angstrom": 13.72, "positions_angstrom": {"Ge": [[8.265, 0.245, 2.746], [4.056, 5.53, 8.86], [9.161, 6.027, 13.67], [1.598, 4.381, 1.97], [6.765, 8.978, 13.467], [5.864, 0.687, 10.813], [6.422, 5.869, 8.216], [0.013, 10.925, 10.167], [9.941, 6.343, 7.84], [9.332, 4.913, 11.38], [0.975, 7.703, 7.553], [4.006, 4.17, 10.903], [11.867, 8.243, 11.797], [12.425, 6.51, 8.474], [7.092, 11.317, 6.189], [3.44, 0.103, 11.077], [3.668, 10.204, 4.985], [8.306, 6.533, 9.752], [6.689, 7.316, 6.097], [1.806, 1.225, 3.409], [1.696, 2.711, 13.705], [9.203, 4.438, 6.307], [9.236, 1.228, 13.242], [12.043, 1.357, 2.251], [1.518, 0.683, 7.435], [0.047, 9.618, 4.258], [9.256, 12.934, 9.238], [2.466, 4.565, 7.198], [1.327, 6.809, 11.267], [0.272, 7.21, 3.932]], "Sb": [[6.043, 12.476, 2.113], [9.556, 11.326, 11.37], [7.521, 10.01, 2.212], [12.381, 0.964, 7.507], [12.385, 1.583, 10.38], [10.767, 12.325, 7.102], [5.577, 10.835, 10.03], [3.135, 8.291, 1.603], [3.341, 12.839, 13.635], [4.395, 2.045, 3.343], [10.058, 4.398, 1.949], [7.744, 9.08, 10.878], [10.847, 2.423, 5.331], [9.986, 7.948, 3.88]], "Te": [[3.208, 5.701, 12.844], [9.094, 8.58, 6.562], [11.741, 2.963, 0.061], [9.589, 1.73, 10.025], [5.277, 9.569, 7.4], [7.084, 3.454, 7.503], [12.02, 5.67, 11.141], [11.428, 10.5, 3.705], [5.424, 8.598, 3.51], [0.549, 9.224, 12.387], [0.642, 10.183, 6.752], [6.387, 3.221, 11.353], [11.913, 6.148, 4.994], [1.849, 10.646, 2.6], [0.285, 3.291, 3.982], [4.228, 9.683, 13.071], [13.687, 4.169, 7.97], [0.744, 0.345, 1.098], [6.621, 6.406, 0.283], [2.996, 7.924, 9.391], [0.194, 6.544, 1.411], [1.088, 13.141, 5.125], [11.306, 9.564, 9.559], [8.972, 0.292, 5.406], [7.12, 12.935, 12.637], [10.277, 8.431, 0.137], [3.574, 2.259, 6.624], [5.046, 12.597, 4.822], [2.427, 6.677, 5.452], [4.274, 1.848, 0.397], [7.841, 2.655, 1.531], [2.592, 12.435, 8.995], [10.289, 13.052, 1.281], [12.629, 12.85, 11.744], [7.889, 5.472, 4.236], [4.013, 4.81, 2.951], [2.063, 2.324, 10.72], [6.707, 13.107, 8.461]]}}, "structure_relaxed_by_dft": {"cubic_cell_side_angstrom": 13.72, "positions_angstrom": {"Ge": [[8.349, 13.659, 2.746], [3.978, 5.66, 8.914], [8.895, 5.753, 0.084], [1.422, 4.319, 2.092], [6.711, 8.857, 13.133], [6.248, 1.173, 10.444], [6.417, 5.871, 8.319], [0.315, 10.687, 10.19], [9.991, 6.411, 8.232], [9.152, 4.614, 11.561], [1.005, 7.778, 7.562], [3.795, 4.261, 10.963], [11.252, 8.034, 11.926], [12.501, 6.556, 9.006], [7.055, 11.088, 5.77], [3.92, 0.243, 10.967], [3.344, 11.287, 4.841], [8.203, 6.387, 10.007], [6.631, 7.12, 6.091], [1.593, 1.376, 3.537], [1.2, 2.792, 0.031], [9.326, 4.387, 6.873], [9.049, 1.257, 13.123], [11.703, 1.124, 2.259], [1.928, 0.997, 7.576], [0.188, 9.742, 4.218], [9.347, 12.636, 9.179], [2.419, 4.744, 7.191], [1.023, 6.762, 11.006], [0.321, 7.312, 4.049]], "Sb": [[5.977, 12.768, 1.06], [9.997, 10.786, 11.08], [7.557, 10.385, 1.487], [12.604, 0.649, 7.692], [12.4, 1.383, 10.475], [10.778, 12.208, 6.99], [5.468, 10.756, 9.556], [3.557, 8.429, 1.773], [3.35, 12.845, 13.476], [4.193, 2.087, 3.306], [9.863, 4.133, 2.056], [7.728, 9.008, 10.613], [11.087, 2.486, 6.037], [9.988, 7.975, 4.15]], "Te": [[2.684, 5.647, 12.857], [8.92, 8.453, 6.854], [11.597, 2.815, 0.156], [9.554, 1.351, 10.189], [5.144, 9.56, 7.023], [7.138, 3.395, 7.868], [11.824, 5.358, 11.469], [11.584, 10.484, 3.535], [5.923, 9.036, 3.292], [0.104, 8.953, 12.364], [0.833, 10.289, 6.719], [6.146, 3.498, 11.764], [12.018, 6.431, 5.377], [1.899, 10.731, 2.382], [0.073, 3.381, 4.138], [4.108, 9.475, 12.931], [13.663, 4.25, 8.031], [0.45, 0.311, 1.424], [6.354, 6.404, 0.203], [2.983, 8.085, 9.484], [0.285, 6.628, 1.588], [1.341, 13.199, 5.277], [11.719, 9.965, 8.946], [9.035, 0.609, 5.623], [7.183, 12.973, 12.177], [10.232, 7.928, 0.677], [3.872, 2.698, 6.468], [5.464, 12.938, 4.506], [2.559, 6.841, 5.436], [3.797, 1.914, 0.381], [7.621, 2.419, 1.849], [3.001, 12.557, 8.919], [10.279, 12.948, 0.757], [13.041, 12.683, 11.75], [8.286, 5.312, 4.609], [3.879, 4.827, 2.928], [2.211, 2.187, 10.567], [6.928, 12.719, 8.047]]}}, "run_times": ["a learned potential's quench at 0.5 K/ps in LAMMPS, 4 melts to a run, 4 runs (400 atoms): 6,137 to 6,514 s each on 4 vCPUs (AMD EPYC).", "a learned potential's quench of 6 small cells in LAMMPS (81 atoms): 255 s on 4 vCPUs (AMD EPYC).", "r²SCAN-D3 relaxation, 6 runs (81 to 83 atoms): 130 to 471 s each on 16 vCPUs (AMD EPYC, Intel Xeon).", "r²SCAN-D3 single point, 6 runs (81 to 83 atoms): 12 to 23 s each on 16 vCPUs (AMD EPYC, Intel Xeon).", "HSE06 single point, 6 runs (81 to 83 atoms): 29 to 49 s each on 16 vCPUs (AMD EPYC, Intel Xeon)."]}